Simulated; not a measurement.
{"series": "Adsorption of compounds of S on hydroxylated α-Al₂O₃(0001), with 15.3 bridging OH per nm²", "what_changes": "the ligands", "about": "These values are gathered from the members' own records, and the series may have further members that aren't given here. A pair of members is compared in the methods that have both. The methods disagree on it if two put it in opposite orders, each by more than any stated margin, and it's otherwise too close to tell if one is within that margin. Signs are counted likewise. A percentage is null where the mean size is within the margin. Agreement between methods doesn't show that they're right.", "quantities": [{"quantity": "adsorption energy, in eV", "methods_and_checks": ["Plane-wave PAW DFT, with one adsorbate in a periodic slab's cell. A learned potential proposed the poses, r²SCAN+rVV10 relaxed the best, and the other functionals took its lowest structure, which they relaxed again on metals and left as it was elsewhere, so another form may be lower in them. Each value is for the lowest structure found in which the adsorbate stays whole, counted from the clean slab and the free adsorbate, and is negative for binding. A member that reacted in every start, or in effect in its lowest structure, is missing. Reactions weren't searched for and no barrier was calculated, so a member with no remark on a lower product may be only metastable too. Members can also differ in their cell, as each one's coverage shows, and unlike surfaces in their slab's thickness and in how fully they're ended."], "members": [{"member": "SF4", "note": "0.7 per nm²; S partly bonded to the surface's O at 2.41 Å, hydrogen-bonded; its class is unchecked against measurements", "r²SCAN+rVV10": -0.8, "rev-vdW-DF2": -0.74, "RPBE-D3": -0.71, "HSE06-D3": -0.67, "ωB97M-V": -0.67}, {"member": "SO2Cl2", "note": "0.7 per nm²; hydrogen-bonded; its class is unchecked against measurements", "r²SCAN+rVV10": -0.5, "rev-vdW-DF2": -0.42, "RPBE-D3": -0.5, "HSE06-D3": -0.57, "ωB97M-V": -0.54}, {"member": "SF6", "note": "0.7 per nm²; no bond to the surface; its class is unchecked against measurements", "r²SCAN+rVV10": -0.27, "rev-vdW-DF2": -0.2, "RPBE-D3": -0.24, "HSE06-D3": -0.25, "ωB97M-V": -0.27}], "agreement": {"margin": 0.05, "all methods": {"on_each_member's_sign": {"agree": 3, "disagree": 0}, "on_each_pair's_order": {"agree": 3, "disagree": 0}}, "rev-vdW-DF2 against r²SCAN+rVV10": {"on_each_member's_sign": {"agree": 3, "disagree": 0}, "on_each_pair's_order": {"agree": 3, "disagree": 0}, "mean_difference": 0.07, "mean_absolute_difference_as_percent_of_the_mean_size": 13.4, "mean_absolute_difference_in_changes_between_members_as_percent_of_their_mean_size": 3.8}, "RPBE-D3 against r²SCAN+rVV10": {"on_each_member's_sign": {"agree": 3, "disagree": 0}, "on_each_pair's_order": {"agree": 3, "disagree": 0}, "mean_difference": 0.04, "mean_absolute_difference_as_percent_of_the_mean_size": 7.6, "mean_absolute_difference_in_changes_between_members_as_percent_of_their_mean_size": 17.0}, "HSE06-D3 against r²SCAN+rVV10": {"on_each_member's_sign": {"agree": 3, "disagree": 0}, "on_each_pair's_order": {"agree": 3, "disagree": 0}, "mean_difference": 0.0267, "mean_absolute_difference_as_percent_of_the_mean_size": 14.0, "mean_absolute_difference_in_changes_between_members_as_percent_of_their_mean_size": 37.7}, "ωB97M-V against r²SCAN+rVV10": {"on_each_member's_sign": {"agree": 3, "disagree": 0}, "on_each_pair's_order": {"agree": 3, "disagree": 0}, "mean_difference": 0.03, "mean_absolute_difference_as_percent_of_the_mean_size": 10.8, "mean_absolute_difference_in_changes_between_members_as_percent_of_their_mean_size": 32.1}}}]}